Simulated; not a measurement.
{"formula": "Zn(NO3)2", "space_group": "R-3", "property": "dielectric response", "method": {"name": "r²SCAN perturbation theory, at 0 K", "program": "dft", "known_error": "In our tests against measurements, in r²SCAN, electronic permittivities of main-group and closed-shell compounds were typically 4% too high (65 crystals), and static ones under 20 were 4% off (85, mostly measured at room temperature)."}, "notes": ["The indices and the reflectance, at normal incidence, hold well below the gap and above the vibrations, and the polarisability is by Clausius and Mossotti's relation. A single permittivity is a mean over directions, and the single index and the reflectance follow from the mean electronic permittivity. The principal indices are listed lowest first, and the birefringence is their spread.", "Tensors have x along a and y in the plane of a and b, and a Born tensor is that of the atom at its site's listed position, with a row for each direction of the field. An element's sites are numbered in the structure's order.", "The listed frequencies are harmonic, at Γ and transverse, with each degenerate set given once. Stability away from Γ wasn't calculated.", "The remaining notes are on the crystal's structure and ground state.", "The gap in r²SCAN is typically 20 to 30% too narrow, by our tests."], "structure": {"cell": {"a": 10.478, "c": 12.803}, "sites": [["Zn", "3a", 0, 0, 0], ["Zn", "9e", 0.5, 0, 0], ["N", "6c", 0, 0, 0.335], ["N", "18f", 0.0447, 0.2748, 0.1171], ["O", "18f", 0.0085, 0.8854, 0.6649], ["O", "18f", 0.014, 0.6373, 0.6198], ["O", "18f", 0.0322, 0.6043, 0.1427], ["O", "18f", 0.0685, 0.1692, 0.1146]], "relaxed_in": "r²SCAN", "starting_structure": "a guess, made by putting other elements into another crystal's structure, and relaxing or resizing it with learned potentials"}, "values": {"static_permittivity": 7.52, "electronic_permittivity": 2.75, "ionic_permittivity": 4.77, "refractive_index": 1.66, "principal_refractive_indices": [1.64, 1.667, 1.667], "birefringence": 0.027, "reflectance_below_the_gap": 0.061, "electronic_polarisability_Å3_per_formula_unit": 8.92, "static_permittivity_tensor": [[7.47, 0, 0], [0, 7.47, 0], [0, 0, 7.6]], "electronic_permittivity_tensor": [[2.78, 0, 0], [0, 2.78, 0], [0, 0, 2.69]], "born_charges_e": [{"site": "Zn1", "mean": 2.64, "tensor": [[2.75, -0.2, 0], [0.2, 2.75, 0], [0, 0, 2.44]]}, {"site": "Zn2", "mean": 2.59, "tensor": [[2.44, -0.14, -0.1], [0.73, 2.58, 0.16], [-0.14, 0.07, 2.76]]}, {"site": "N1", "mean": 2.14, "tensor": [[3.1, 0.4, 0], [-0.4, 3.1, 0], [0, 0, 0.22]]}, {"site": "N2", "mean": 2.1, "tensor": [[1.83, -0.71, 1.14], [-1.48, 2.13, 0.19], [0.66, 1.34, 2.34]]}, {"site": "O1", "mean": -1.14, "tensor": [[-1.08, 0.51, 0], [0.57, -1.99, 0.01], [-0.02, 0, -0.34]]}, {"site": "O2", "mean": -1.12, "tensor": [[-1.31, -0.5, 0.73], [-0.25, -0.71, 0.54], [0.43, 0.64, -1.34]]}, {"site": "O3", "mean": -1.15, "tensor": [[-0.88, -0.28, 0.66], [-0.2, -0.77, -0.04], [0.9, 0.27, -1.79]]}, {"site": "O4", "mean": -1.14, "tensor": [[-1.05, 0.78, -0.07], [0.92, -1.65, -0.24], [0.06, -0.46, -0.72]]}], "infrared_active_frequencies_cm-1": [74, 79, 94, 112, 119, 125, 135, 138, 146, 150, 158, 168, 186, 207, 212, 223, 234, 256, 257, 304, 315, 316, 745, 748, 752, 761, 765, 793, 798, 798, 1097, 1105, 1110, 1370, 1371, 1419, 1439, 1442], "permittivity_that_each_adds": [0.6, 0.52, 0.09, 0.02, 0.34, 0.2, 0.07, 0.66, 0.08, 0.5, 0.01, 0.11, 0.34, 0.3, 0.23, 0.17, 0.0, 0.0, 0.11, 0.0, 0.0, 0.01, 0.0, 0.0, 0.0, 0.0, 0.0, 0.0, 0.01, 0.0, 0.0, 0.0, 0.0, 0.26, 0.12, 0.01, 0.0, 0.02], "other_optical_frequencies_cm-1": [87, 110, 124, 130, 148, 154, 164, 189, 190, 201, 205, 224, 239, 263, 283, 302, 746, 747, 754, 755, 761, 795, 800, 801, 1095, 1103, 1111, 1365, 1389, 1393, 1458, 1473], "highest_polar_longitudinal_frequency_cm-1": 1485}, "ground_state": {"method": "r²SCAN", "program": "dft", "energy_above_hull_meV_per_atom": 0, "magnetic_order": "none"}, "notes_on_the_results": {"notes": ["Of the 4.77 that the ions add to the mean permittivity, 0.66 comes from the vibration at 138 cm⁻¹ (kinetic energy 51% Zn and 43% O), 0.60 from that at 74 cm⁻¹ (63% Zn and 31% O) and 0.52 from that at 79 cm⁻¹ (58% Zn and 36% O). The polar vibrations' mean frequency, weighted by what each adds and taken over inverse squares, is 119 cm⁻¹.", "The lowest optical vibration's kinetic energy is 63% Zn and 31% O, and the highest one's 70% N and 30% O.", "The structure's symmetry forbids piezoelectricity."]}, "run_times": {"this_property": ["r²SCAN DFPT Γ-point phonons, permittivity and Born charges with their ground state (36 atoms, 3×3×3 k-mesh, further k-points of its own for the field's response): 32 s on 16 vCPUs (AMD EPYC)."]}}